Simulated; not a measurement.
{"reaction": "Rh(C2H4)2(acac) + OH → Rh(CH3C(O)CHC(CH2)O)(C2H4)2 + H2O", "what": "Abstraction in the gas: OH takes H from C.", "abbreviations": {"acac": "acetylacetonate, C5H7O2"}, "about": "One reaction of two uncharged molecules in the gas. The first is a precursor for atomic layer or chemical vapour deposition, a fragment of one or the product of its earlier exchanges, and the other a co-reactant, etchant, by-product or radical that it may meet. Such reactions run where doses overlap, and are only analogues of those on a surface. The reaction was listed by rule, so the same pair may react faster in another way, and its molecules may never have been made. Each is taken as a monomer, though some, such as BH3 and many of Al's, dimerise. Formulas show which atoms are joined, and no multiple bonds.", "method": {"program": "PySCF 2.15.1, in Gaussian basis sets with density fitting. Elements beyond Kr have scalar-relativistic core potentials, and lighter ones no relativity.", "search": "The learned potential OrbMol-v2 searched each molecule's shapes, conformers and spins. It sought the path from random guesses with the bonds half made, and by drawing the free molecules together, and followed each saddle down on both sides. Isomers of one complex are taken to interconvert freely.", "structures": "The lowest few forms of each molecule and the lowest path's saddles were relaxed in ωB97X-D3(BJ), in def2-TZVP with def2-SVP on C and H. So were that path's intermediates, and the reactants' complex and the deepest one where the potential binds them by over 34 kJ/mol, in one whole spin. That functional also gave the harmonic vibrations (by finite differences), the dipoles, the Mayer bond orders and the Hirshfeld charges, whose free atoms are spherical, spin-restricted Hartree–Fock ones.", "energies": "Single points on those structures in def2-TZVPD, with no counterpoise correction. ωB97M-V is the main method, and each molecule has the spin that is lowest in it. Open shells are unrestricted, and so is a singlet saddle, pair's complex or molecule with a partly filled d shell, where ωB97X-D3(BJ) finds that lower. Those states were tested for stability only in that functional, from which the others start. The d⁰ molecules of Cr, Ru and Os were tested too, unless a doubt says otherwise, but are taken as open shells only where all four functionals prefer that by 8 kJ/mol or more, since exact exchange favours it. Other singlet molecules are restricted and untested. r²SCAN has no exact exchange, and usually puts barriers too low. Spin–orbit coupling is left out, but for the levels of free O, OH and halogen atoms, which are from separate first-order PBE0 runs in our DFT code.", "thermal_terms": "Ideal gases at 1 bar, of rigid rotors with unscaled harmonic vibrations, each in one conformer. The entropy of modes under about 100 cm⁻¹ is damped by Grimme's formula. All the methods share these terms.", "rates": "Transition-state theory from the free reactants over each saddle, with Eckart's tunnelling. That is in series with their meeting, as hard spheres 5 Å across, and with the products' parting, by detailed balance with such a meeting (or for a single product, with its falling apart at kT/h). They're forward rates, in the limit of high pressure, with any complex in a steady state. An error of 10 kJ/mol changes one eightfold at 300 °C. The shared entropies' error can be tenfold too, and isn't in the spread."}, "known_errors": ["Against measurements on small molecules, ωB97M-V missed three of our five marks. Its reaction enthalpies are off by 7 kJ/mol on average (8%) in 27 cases with no transition metal, which passed, and by 20 (24%) in 14 with one, which missed. Its 16 rates of abstraction are off threefold on average, which passed. Its 12 other rates are off twentyfold, and their changes between like cases by 106%, which missed. The worst are its only two of transition metals: Ti(NMe2)4 with NH3 is ten million times too slow, for no known reason, and Fe(CO)4 with H2, which changes spin, 20,000 times too fast. Its 20 activation energies are off by 7 kJ/mol (42%), which missed. In that order CCSD(T), which lacks that Ti case, is off by 6%, 16%, elevenfold, eightfold and 21%. Four more cases have no calculated rate. Nearly all the rates are of silanes and germanes, and none is of Mo, W, Ru, Rh or Ir, nor of an exchange between centres, a silylation, an addition to an oxo or a transfer of O.", "In 47 random cases with a rate, most of them small, a separate search from other random starts gave one over ten times higher in 1 (2%), by 300,000 times, and over ten times lower in 2.", "DFT refines only the potential's lowest saddle for a stage, unless that fails. "], "molecules": {"Rh(C2H4)2(acac)": {"spin": "singlet", "reacting_bonds": ["C–H 1.10 Å, order 0.96"], "charges_e": ["Rh +0.36", "C -0.12"], "dipole_D": 1.29, "symmetry_number": 2}, "OH": {"spin": "doublet", "dipole_D": 1.75, "symmetry_number": 1}, "Rh(CH3C(O)CHC(CH2)O)(C2H4)2": {"spin": "doublet", "charges_e": ["Rh +0.36"], "dipole_D": 1.66, "symmetry_number": 1}, "H2O": {"spin": "singlet", "reacting_bonds": ["O–H 0.96 Å, order 1.00"], "dipole_D": 2.05, "symmetry_number": 2}}, "reaction_enthalpy_at_298_K_kJ_mol": {"ωB97M-V": -93.8, "PW6B95-D3(BJ)": -98.8, "PBE0-D3(BJ)": -98.5, "r²SCAN-D4": -106.9, "range": "13.1 kJ/mol, 13% of their mean size", "signs": "agree"}, "of_which_zero_point_kJ_mol": -1.3, "reaction_entropy_at_298_K_J_mol_K": 7.5, "ωB97M-V_reaction_free_energy_at_1_bar_kJ_mol": {"100 °C": -96.9, "200 °C": -98.1, "300 °C": -99.4, "400 °C": -100.7}, "paths": [{"whole_spin": "doublet", "tries": 224, "path": "The lowest found. A lower one may exist.", "stages": [{"saddle_between": "the reactants' complex and the products' complex, by descents on the potential, whose saddle is like this one", "imaginary_mode_cm-1": "972i", "enthalpy_over_the_free_reactants_at_298_K_kJ_mol": {"ωB97M-V": 2.0, "PW6B95-D3(BJ)": -8.2, "PBE0-D3(BJ)": -13.6, "r²SCAN-D4": -27.4, "range": "29.4 kJ/mol, 230% of their mean size", "signs": "too near zero to tell"}, "of_which_zero_point_kJ_mol": -6.0, "entropy_at_298_K_J_mol_K": -126.0, "parting": ["C–H 1.20 Å, order 0.70"], "forming": ["O–H 1.35 Å, order 0.34"], "other_bonds_between_the_two": ["C–O 2.53 Å, order 0.12"], "charge_on_the_first_reactants_atoms_e": 0.08, "spin_on_them": 0.35, "structure_Å": "Rh 0.00 0.00 0.00; C 0.77 -1.58 -1.16; H 1.86 -1.54 -1.04; H 0.41 -1.56 -2.19; C -0.03 -2.10 -0.14; H -1.02 -2.50 -0.36; H 0.43 -2.47 0.79; C -1.23 0.57 -1.61; H -1.05 -0.01 -2.51; H -1.11 1.65 -1.72; C -2.03 0.06 -0.58; H -2.47 -0.93 -0.66; H -2.52 0.74 0.13; C -0.01 3.82 2.04; H -0.59 3.67 3.08; H 0.81 4.51 2.29; H -0.75 4.26 1.36; C 0.44 2.46 1.59; O -0.29 1.89 0.73; C 1.59 1.92 2.21; H 2.11 2.56 2.92; C 2.13 0.64 1.97; C 3.38 0.23 2.71; H 4.17 0.00 1.98; H 3.17 -0.70 3.27; H 3.74 1.00 3.41; O 1.66 -0.23 1.18; O -1.01 3.23 4.28; H -0.52 2.38 4.27"}], "lowest_complexes_found": [{"what": "the reactants' complex", "enthalpy_over_the_free_reactants_at_298_K_kJ_mol": {"ωB97M-V": -108.8, "PW6B95-D3(BJ)": -106.3, "PBE0-D3(BJ)": -104.8, "r²SCAN-D4": -132.3, "range": "27.5 kJ/mol, 24% of their mean size", "signs": "agree"}, "entropy_at_298_K_J_mol_K": -131.3, "parting": ["C–H 1.10 Å, order 0.95"], "forming": ["O–H 4.27 Å, order 0.00"], "other_bonds_between_the_two": ["Rh–O 2.10 Å, order 0.85"], "charge_on_the_first_reactants_atoms_e": 0.34, "spin_on_them": 0.74}]}], "rates": {"°C": [100, 200, 300, 400], "log10_rate_constant_cm3_per_molecule_and_s": {"ωB97M-V": [-13.1, -13.0, -12.9, -12.8], "PW6B95-D3(BJ)": [-11.9, -12.0, -12.0, -12.0], "PBE0-D3(BJ)": [-11.1, -11.4, -11.5, -11.6], "r²SCAN-D4": [-9.5, -10.0, -10.3, -10.6], "range": [3.6, 3.0, 2.6, 2.2]}, "ωB97M-V_log10_chance_per_collision": [-3.9, -3.8, -3.7, -3.6], "ωB97M-V_limited_at_300_°C_by": "a saddle", "ωB97M-V_tunnelling_factor_at_the_highest_saddle": [1.5, 1.3, 1.2, 1.1]}, "run_times": ["search over shapes, conformers and spins, with the learned potential OrbMol-v2, 2 runs (26 to 27 atoms): 146 to 177 s each on 16 vCPUs (AMD EPYC).", "ωB97X-D3(BJ) relaxations and vibrations, and single points in four functionals, in PySCF, 2 runs (26 to 27 atoms): 2,553 to 2,766 s each on 16 vCPUs (AMD EPYC, Intel Xeon).", "search over shapes, conformers and spins, with the learned potential OrbMol-v2, 2 runs (2 to 3 atoms): 9 to 13 s each on 4 vCPUs (Intel Xeon).", "ωB97X-D3(BJ) relaxations and vibrations, and single points in four functionals, in PySCF, 2 runs (2 to 3 atoms): 7 to 18 s each on 4 vCPUs (AMD EPYC).", "search for a reaction's path, with the learned potential OrbMol-v2, 2 runs (29 atoms): 1,396 to 1,747 s each on 16 vCPUs (AMD EPYC).", "ωB97X-D3(BJ) saddle search and vibrations, and single points in four functionals, in PySCF (29 atoms): 7,495 s on 16 vCPUs (AMD EPYC).", "ωB97X-D3(BJ) relaxation of a complex, its vibrations, and single points in four functionals, in PySCF (29 atoms): 5,937 s on 16 vCPUs (AMD EPYC)."]}